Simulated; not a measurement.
{"formula": "Sr2PtGa10", "space_group": "I4/mmm", "property": "orbital make-up of the electronic states", "method": {"name": "r²SCAN, with Löwdin's projections of the states", "program": "our DFT code", "known_error": "In our tests on 61 crystals, our DFT code and VASP agreed within 0.05 eV on a centre and 1 point on a share nine times in ten, but another choice of orbitals often changes a share by 10 to 60% of itself, and typically moves a centre by 0.1 eV, or by 0.3 for an early metal's d and 0.7 for a metal's p."}, "notes": ["Our DFT code projects the states on free atoms' orbitals, made orthogonal by Löwdin's method, and our own script averages over energy, so counts and shares are approximate.", "A shell's centre is the mean energy of the middle 80% of its filled states, over all its element's atoms, and its marks are the means around their 10% and 90% points. Its count includes its share of the bonds, so a formally empty shell has one too.", "Energies are from the Fermi level, and states are counted down to −12 eV, or −17 for Ga 4s and Ga 4p. A shell may have gaps between its marks, so its centre is a mean and needn't be a level. Weight in a distant band can pull a mark far out, and the centre too.", "Densities of states are of both spins, and are converged to about 5%, except beside narrow peaks and in dips. Those at the Fermi level are averaged over about 0.1 eV, so beside a steep edge they take in its tail.", "The rest of the states lies in shells that aren't named, such as most elements' outer s, or in no orbital, as between the atoms. Most metals' empty p shells aren't projected on, so their neighbours' counts and shares take in part of that weight.", "The empty d shell of Sr is projected on for the shares, and not for the counts.", "The d shell of Sr is wide enough to take in part of the neighbours' states, so its weight at the Fermi level can be too high.", "These states are calculated without spin–orbit coupling, which would split Pt 5d."], "structure": {"cell": {"a": 4.386, "c": 27.009}, "sites": [["Sr", "4e", 0, 0, 0.1469], ["Pt", "2a", 0, 0, 0], ["Ga", "4d", 0, 0.5, 0.25], ["Ga", "4e", 0, 0, 0.3032], ["Ga", "4e", 0, 0, 0.3958], ["Ga", "8g", 0, 0.5, 0.0507]], "relaxed_in": "r²SCAN", "starting_structure": "a guess, made by putting other elements into another crystal's structure, and relaxing or resizing it with learned potentials"}, "values": {"filled_shells": {"Pt 5d": {"electrons_per_atom": 8.9, "centre_eV": -3.98, "lower_mark_eV": -5.9, "upper_mark_eV": -2.1}, "Ga 4s": {"electrons_per_atom": 1.1, "centre_eV": -6.63, "lower_mark_eV": -9.9, "upper_mark_eV": -2.2}, "Ga 4p": {"electrons_per_atom": 2.2, "centre_eV": -3.46, "lower_mark_eV": -8.2, "upper_mark_eV": -0.7}}, "states_at_the_fermi_level_per_eV_per_atom": 0.28, "mean_states_per_eV_per_atom_in_ranges_from_the_fermi_level": {"−1.5 to 0 eV": 0.35, "−0.3 to 0 eV": 0.3, "0 to 0.3 eV": 0.26, "0 to 1.5 eV": 0.24}, "shares_at_the_fermi_level_percent": {"Ga 4p": 66, "Sr 4d": 14, "Ga 4s": 13, "Pt 5d": 3, "the rest": 4}, "states_at_the_fermi_level_per_eV_per_atom_of_its_element": {"Sr 4d": 0.24, "Pt 5d": 0.11, "Ga 4s": 0.047, "Ga 4p": 0.24}}, "ground_state": {"method": "r²SCAN", "program": "our DFT code", "energy_above_hull_meV_per_atom": 0, "magnetic_order": "none"}, "notes_on_the_results": {"notes": ["Within 1.5 eV of the Fermi level the density of states, per eV and atom and averaged over about 0.1 eV, is highest (0.43) at the upper end of that range. Within 1.5 eV of the Fermi level it is lowest (0.17) at +0.40 eV."]}, "run_times": {"this_property": ["Our DFT code, r²SCAN single point with density of states, 2 runs (13 atoms, 8×8×8 k-mesh, 15×15×15 k-mesh for the density of states): 51 to 52 s each on 16 vCPUs (AMD EPYC).", "Of these, the runs added for the analysis of the shells (methods run: r²SCAN) used 14 vCPU-minutes.", "Of these, the runs added for the analysis of the Fermi level (methods run: r²SCAN) used 14 vCPU-minutes.", "A calculation may also rest on runs that weren't added for it."]}}